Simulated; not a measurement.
{"series": "Adsorption of ZrCp(NMe2)3 on hydroxylated (0001) faces of semiconductors", "what_changes": "the compound", "about": "These values are gathered from the members' own records, and the series may have further members that aren't given here. A pair of members is compared in the methods that have both. The methods disagree on it if two put it in opposite orders, each by more than any stated margin, and it's otherwise too close to tell if one is within that margin. Signs are counted likewise. A percentage is null where the mean size is within the margin. Agreement between methods doesn't show that they're right.", "quantities": [{"quantity": "adsorption energy, in eV", "methods_and_checks": ["Plane-wave PAW DFT, with one adsorbate in a periodic slab's cell. A learned potential proposed the poses, r²SCAN+rVV10 relaxed the best, and the other functionals took its lowest structure, which they relaxed again on metals and left as it was elsewhere, so another form may be lower in them. Each value is for the lowest structure found in which the adsorbate stays whole, counted from the clean slab and the free adsorbate, and is negative for binding. A member that reacted in every start, or in effect in its lowest structure, is missing. Reactions weren't searched for and no barrier was calculated, so a member with no remark on a lower product may be only metastable too. Members can also differ in their cell, as each one's coverage shows, and unlike surfaces in their slab's thickness and in how fully they're ended."], "members": [{"member": "4H-SiC(0001), with one OH on each top Si atom", "note": "1.0 per nm²; no bond to the surface; its class is unchecked against measurements", "r²SCAN+rVV10": -0.83, "rev-vdW-DF2": -0.67, "RPBE-D3": -0.76, "HSE06-D3": -0.82, "ωB97M-V": -0.94}, {"member": "GaN(0001), with OH on three in four of the top Ga atoms and H₂O on the rest", "note": "1.0 per nm²; hydrogen-bonded; counted from a metastable form of the clean slab; its class is unchecked against measurements", "r²SCAN+rVV10": -0.87, "rev-vdW-DF2": -0.69, "RPBE-D3": -0.77, "HSE06-D3": -0.87, "ωB97M-V": -0.93}, {"member": "hydroxylated wurtzite ZnO(0001), with 5.6 bridging OH per nm²", "note": "0.9 per nm²; Zr bonded to the surface's O at 2.22 Å, hydrogen-bonded, with 1 Zr–N bond much stretched, with 5 Zn–O bonds of the slab opened; its class is unchecked against measurements; its own record has a doubt", "r²SCAN+rVV10": -2.39, "rev-vdW-DF2": -1.95, "RPBE-D3": -2.34, "HSE06-D3": -2.41, "ωB97M-V": -2.47}], "agreement": {"margin": 0.05, "all methods": {"on_each_member's_sign": {"agree": 3, "disagree": 0}, "on_each_pair's_order": {"agree": 2, "disagree": 0, "too_close_to_tell": 1}}, "rev-vdW-DF2 against r²SCAN+rVV10": {"on_each_member's_sign": {"agree": 3, "disagree": 0}, "on_each_pair's_order": {"agree": 2, "disagree": 0, "too_close_to_tell": 1}, "mean_difference": 0.26, "mean_absolute_difference_as_percent_of_the_mean_size": 19.1, "mean_absolute_difference_in_changes_between_members_as_percent_of_their_mean_size": 17.9}, "RPBE-D3 against r²SCAN+rVV10": {"on_each_member's_sign": {"agree": 3, "disagree": 0}, "on_each_pair's_order": {"agree": 2, "disagree": 0, "too_close_to_tell": 1}, "mean_difference": 0.0733, "mean_absolute_difference_as_percent_of_the_mean_size": 5.4, "mean_absolute_difference_in_changes_between_members_as_percent_of_their_mean_size": 3.2}, "HSE06-D3 against r²SCAN+rVV10": {"on_each_member's_sign": {"agree": 3, "disagree": 0}, "on_each_pair's_order": {"agree": 2, "disagree": 0, "too_close_to_tell": 1}, "mean_difference": -0.00333, "mean_absolute_difference_as_percent_of_the_mean_size": 0.7, "mean_absolute_difference_in_changes_between_members_as_percent_of_their_mean_size": 1.9}, "ωB97M-V against r²SCAN+rVV10": {"on_each_member's_sign": {"agree": 3, "disagree": 0}, "on_each_pair's_order": {"agree": 2, "disagree": 0, "too_close_to_tell": 1}, "mean_difference": -0.0833, "mean_absolute_difference_as_percent_of_the_mean_size": 6.1, "mean_absolute_difference_in_changes_between_members_as_percent_of_their_mean_size": 3.2}}}]}